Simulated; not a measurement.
{"material": "Pm-3m TiTc(111) on P-3m1 BaMg₂As₂(0001)", "family": "metals on semiconductors and insulators", "design": {"substrate": "BaMg2As2", "film": "TiTc", "fit": 1}, "method": "One abrupt interface between two stoichiometric slabs in vacuum, at 0 K, with the film strained to the substrate. Indices are on the axes of each space group's standard setting. Each crystal was relaxed beforehand in r²SCAN+rVV10 in VASP. The learned potential PET-MAD ranked its faces and endings, and with D3 chose the arrangement, and but for magnetic metals and some other magnets set the film's thinning and inner displacements and each slab's far face, which DFT holds as they are. r²SCAN+rVV10 in our DFT code (PAW, 480 eV, dipole correction) relaxed up to 6 Å on each side of the interface, and the same atoms of each slab alone, for up to three pairs of endings. The values are those of the pair with the highest work of separation less the cost of its two cuts, which is the potential's less what the bare slabs gain in DFT. Band edges are those of the unstrained bulk crystals in HSE06, plus any spin–orbit shift from r²SCAN in VASP, lined up by the atoms' potentials in each slab's middle, and followed to the interface along any field there.", "check_against_measurements": {"summary": "The barriers were compared with published measurements on 249 pairs, whatever face was measured and with a pair's two barriers related by its measured gap, and were 0.45 eV off for electrons and 0.53 for holes (root mean square), with the largest misses on wide gaps. Their differences between two substrates under one metal beat predicting none, though for electrons only narrowly without the gaps of over 5 eV, but those between two metals on one substrate didn't: they were 0.44 eV off against 0.38, though 70% of those measured at 0.2 eV or more had the right sign. The works were compared with those of 62 pairs, mostly from liquid drops on ceramics or glass and then raised by 28% (the median by which the solid metals' calculated surface energies exceed their liquids' measured surface tensions), and were 0.76 J/m² too high on average, most of all on nitrides, SiC and diamond, and their differences were worse than predicting none (1.04 against 0.54 J/m²). The dipole is unchecked. Where two metals' barriers were calculated to differ by 0.65 eV or more, the measured difference was typically a third of that, so a ranking of metals is the calculation's, and may not hold in real contacts. The 25 electron barriers that were calculated at 0.6 eV or less, with 1.5 eV or more for holes, were 0.5 eV too low on average. About a fifth of the library was added after this comparison: most of its magnets, ordered alloys and semimetals, every crystal of over 24 atoms, and those with Pr, Nd or a noble gas. Eleven electron barriers with those metals, seven of them Cr's, were then 0.77 eV off, or 0.43 without Cr on BN, which was 2.2 eV too low. Three more were stopped unfinished.", "properties": {"electron barrier": {"bar": "missed, with an error in a change of substrate of 0.63 eV, against a bar of 0.40 and 1.31 for predicting no change", "least_change_taken_as_resolved": "0.65 eV"}, "hole barrier": {"bar": "missed, with an error in a change of substrate of 0.80 eV, against a bar of 0.40 and 1.71 for predicting no change", "least_change_taken_as_resolved": "0.8 eV"}}, "failed": {"a barrier's change between two metals on one substrate": "an error of 0.44 eV, against a bar of 0.40 and 0.38 for predicting no change", "work of separation": "an error in a change of 1.04 J/m², against a bar of 0.45 and 0.54 for predicting no change"}}, "known_limit": "Against measurements of liquid metals on crystals with a gap, this method's works of separation did worse than predicting no change. They are those of ideal, clean faces, and can be many times the measured ones, above all on diamond, SiC and nitrides.", "warnings": ["Nothing tests how far the two crystals would react in time, or whether this interface could be grown. Other faces, endings or oxygen contents can give very different values."], "substrate": {"formula": "BaMg2As2", "space_group": "P-3m1", "lattice_lengths_A": [4.468, 4.468, 7.729], "face": "(0001)", "cells_in_the_ending": 1, "outer_planes_before_relaxing": "Mg, As at 0.8 Å, Ba at 2.9 Å", "on_the_relaxed_bare_face": "each element's outermost atom lies at a depth of 0.0 Å for Mg, 0.6 Å for As and 2.8 Å for Ba", "hse06_gap_eV": 1.57, "r2scan_rvv10_gap_without_spin_orbit_coupling_eV": 1.4, "spin_orbit_coupling_included": true, "bare_ionisation_energy_eV": 4.26, "bare_electron_affinity_eV": 2.69}, "film": {"formula": "TiTc", "space_group": "Pm-3m", "lattice_lengths_A": [3.088, 3.088, 3.088], "face": "(111)", "cells_in_the_ending": 1, "outer_planes_before_relaxing": "Tc, Ti at 0.9 Å, Tc at 1.8 Å, Ti at 2.7 Å", "on_the_relaxed_bare_face": "each element's outermost atom lies at a depth of 0.0 Å for Tc and 0.7 Å for Ti", "note": "The lattice lengths are the unstrained crystal's, and the bare levels the strained film's.", "bare_work_function_eV": 4.36}, "fit": "1 cell of TiTc(111) on 1 of BaMg₂As₂(0001), with [1-10] along [11-20], in 17.3 Å² and 29 atoms; the film is strained by +2.3% and +2.3% in the plane and −2.6% along its normal", "values": {"electron_barrier_eV": 0.27, "hole_barrier_eV": 1.31, "work_of_separation_J_per_m2": 2.93, "shortest_distance_across_A": 2.63, "interface_dipole_eV": 1.41}, "standard_errors": {}, "definitions": {"electron_barrier_eV": "The substrate's conduction edge less the Fermi level.", "hole_barrier_eV": "The Fermi level less the substrate's valence edge.", "work_of_separation_J_per_m2": "The energy to part the interface into two relaxed slabs, with the film still strained.", "shortest_distance_across_A": "The shortest distance between an atom of the substrate and one of the film.", "interface_dipole_eV": "How far joining raises the film's levels against the substrate's, from where a common vacuum level puts them."}, "search": ["the learned potential PET-MAD, with D3's dispersion, relaxed 32 placings of 2 pairs of endings, and has a work of separation of 3.30 J/m² for this one", "BaMg₂As₂ ends, before relaxing and in one cell of its face, in Mg, As at 0.8 Å, Ba at 2.9 Å", "TiTc ends, before relaxing and in one cell of its face, in Tc, Ti at 0.9 Å, Tc at 1.8 Å, Ti at 2.7 Å"], "other_endings": ["in the same DFT with TiTc ending in Ti, Tc at 0.9 Å, Ti at 1.8 Å, Tc at 2.7 Å, which ranks 0.47 J/m² behind: electron barrier 0.10 eV, hole barrier 1.47 eV, dipole +0.98 eV and work of separation 2.45 J/m², with a bare work function of 3.76 eV for TiTc and Tc–As nearest across (its joined cell's furthest atom, of Ti, moved 0.18 Å; less sure, for charge in r²SCAN's own bands)"], "bonding": "shortest distance across 2.63 Å (Ti–As, the film's atom first); contacts within 1.17 times their covalent radii and 0.7 Å of both atoms' shortest: Ti–As 5.8 per nm² at 2.63 Å, Tc–Mg 23.1 per nm² at 2.66–2.74 Å, Tc–As 17.4 per nm² at 3.10–3.11 Å, Ti–Mg 17.4 per nm² at 3.16 Å", "structure": {"cell_A": [[4.468, 0.0, 0.0], [-2.234, 3.869, 0.0], [0.0, 0.0, 48.0]], "symbols": "Mg As Ba As Mg Mg As Ba As Mg Mg As Ba As Mg Ti Tc Ti Tc Ti Tc Ti Tc Ti Tc Ti Tc Ti Tc", "substrate_atoms": 15, "positions_from_the_learned_potential_A": [[2.23, 1.29, 7.46], [-0.0, 2.58, 8.04], [0.0, 0.0, 10.23], [2.23, 1.29, 12.34], [0.0, 2.58, 13.14], [2.23, 1.29, 15.03], [0.0, 2.58, 15.83], [0.0, 0.0, 17.95], [2.23, 1.29, 20.07], [0.0, 2.58, 20.87], [2.23, 1.29, 22.76], [0.0, 2.58, 23.56], [2.23, 3.87, 25.62], [2.23, 1.29, 27.78], [-0.01, 2.58, 28.6], [2.22, 1.27, 40.54], [2.22, 3.85, 39.76], [-0.02, 2.57, 39.0], [2.22, 1.28, 38.15], [2.22, 3.86, 37.23], [-0.02, 2.57, 36.4], [2.21, 1.28, 35.54], [2.21, 3.86, 34.67], [-0.02, 2.57, 33.81], [2.22, 1.28, 32.97], [2.21, 3.87, 32.04], [-0.01, 2.58, 31.23], [2.21, 1.29, 30.38], [4.46, 0.0, 29.46]], "relaxed_positions_A": [[2.23, 1.29, 7.46], [-0.0, 2.58, 8.04], [0.0, 0.0, 10.23], [2.23, 1.29, 12.34], [0.0, 2.58, 13.14], [2.23, 1.29, 15.03], [0.0, 2.58, 15.83], [0.0, 0.0, 17.95], [2.23, 1.29, 20.07], [0.0, 2.58, 20.87], [2.23, 1.29, 22.76], [0.0, 2.58, 23.56], [2.24, 3.87, 25.65], [2.23, 1.29, 27.79], [-0.0, 2.57, 28.6], [2.18, 1.3, 40.55], [2.18, 3.89, 39.76], [-0.06, 2.6, 39.0], [2.18, 1.31, 38.15], [2.18, 3.89, 37.24], [-0.06, 2.6, 36.41], [2.17, 1.31, 35.54], [2.17, 3.89, 34.68], [-0.04, 2.59, 33.82], [2.21, 1.29, 32.98], [2.22, 3.87, 32.05], [-0.02, 2.58, 31.25], [2.23, 1.28, 30.42], [4.47, -0.01, 29.52]], "largest_force_eV_per_A": 0.012}, "run_times": ["structure search with the learned potential PET-MAD and D3 (29 atoms): 48 s on 16 vCPUs (AMD EPYC).", "r²SCAN+rVV10 potentials and edges of a bulk crystal in our DFT code (5 atoms): 4 s on 16 vCPUs (AMD EPYC).", "HSE06 band edges of a bulk crystal in our DFT code (5 atoms): 6 s on 16 vCPUs (AMD EPYC).", "r²SCAN+rVV10 relaxation of a slab in our DFT code, 5 runs (14 to 29 atoms): 19 to 65 s each on 16 vCPUs (Intel Xeon).", "r²SCAN+rVV10 single point of a slab in our DFT code, 5 runs (14 to 29 atoms): 22 to 180 s each on 16 vCPUs (Intel Xeon)."]}